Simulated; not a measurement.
{"series": "Adsorption of NH3 on H-ended Ge", "what_changes": "the face", "about": "These values are gathered from the members' own records, and the series may have further members that aren't given here. A pair of members is compared in the methods that have both. The methods disagree on it if two put it in opposite orders, each by more than any stated margin, and it's otherwise too close to tell if one is within that margin. Signs are counted likewise. A percentage is null where the mean size is within the margin. Agreement between methods doesn't show that they're right.", "quantities": [{"quantity": "adsorption energy, in eV", "methods_and_checks": ["Plane-wave PAW DFT, with one adsorbate in a periodic slab's cell. A learned potential proposed the poses, r²SCAN+rVV10 relaxed the best, and the other functionals took its lowest structure, which they relaxed again on metals and left as it was elsewhere, so another form may be lower in them. Each value is for the lowest structure found in which the adsorbate stays whole, counted from the clean slab and the free adsorbate, and is negative for binding. A member that reacted in every start, or in effect in its lowest structure, is missing. Reactions weren't searched for and no barrier was calculated, so a member with no remark on a lower product may be only metastable too. Members can also differ in their cell, as each one's coverage shows, and unlike surfaces in their slab's thickness and in how fully they're ended."], "members": [{"member": "Ge(100)-(2×1), with one H on each dimer atom", "note": "0.8 per nm²; no bond to the surface; its class is unchecked against measurements", "r²SCAN+rVV10": -0.27, "rev-vdW-DF2": -0.23, "RPBE-D3": -0.24, "HSE06-D3": -0.28, "ωB97M-V": -0.32}, {"member": "Ge(110), with one H on each top Ge atom", "note": "0.7 per nm²; no bond to the surface; its class is unchecked against measurements", "r²SCAN+rVV10": -0.16, "rev-vdW-DF2": -0.15, "RPBE-D3": -0.16, "HSE06-D3": -0.17, "ωB97M-V": -0.18}, {"member": "Ge(111), with one H on each top Ge atom", "note": "0.8 per nm²; no bond to the surface; its class is unchecked against measurements", "r²SCAN+rVV10": -0.16, "rev-vdW-DF2": -0.13, "RPBE-D3": -0.12, "HSE06-D3": -0.15, "ωB97M-V": -0.19}], "agreement": {"margin": 0.05, "all methods": {"on_each_member's_sign": {"agree": 3, "disagree": 0}, "on_each_pair's_order": {"agree": 2, "disagree": 0, "too_close_to_tell": 1}}, "rev-vdW-DF2 against r²SCAN+rVV10": {"on_each_member's_sign": {"agree": 3, "disagree": 0}, "on_each_pair's_order": {"agree": 2, "disagree": 0, "too_close_to_tell": 1}, "mean_difference": 0.0267, "mean_absolute_difference_as_percent_of_the_mean_size": 13.6, "mean_absolute_difference_in_changes_between_members_as_percent_of_their_mean_size": 27.3}, "RPBE-D3 against r²SCAN+rVV10": {"on_each_member's_sign": {"agree": 3, "disagree": 0}, "on_each_pair's_order": {"agree": 2, "disagree": 0, "too_close_to_tell": 1}, "mean_difference": 0.0233, "mean_absolute_difference_as_percent_of_the_mean_size": 11.9, "mean_absolute_difference_in_changes_between_members_as_percent_of_their_mean_size": 36.4}, "HSE06-D3 against r²SCAN+rVV10": {"on_each_member's_sign": {"agree": 3, "disagree": 0}, "on_each_pair's_order": {"agree": 2, "disagree": 0, "too_close_to_tell": 1}, "mean_difference": -0.00333, "mean_absolute_difference_as_percent_of_the_mean_size": 5.1, "mean_absolute_difference_in_changes_between_members_as_percent_of_their_mean_size": 18.2}, "ωB97M-V against r²SCAN+rVV10": {"on_each_member's_sign": {"agree": 3, "disagree": 0}, "on_each_pair's_order": {"agree": 2, "disagree": 0, "too_close_to_tell": 1}, "mean_difference": -0.0333, "mean_absolute_difference_as_percent_of_the_mean_size": 16.9, "mean_absolute_difference_in_changes_between_members_as_percent_of_their_mean_size": 27.3}}}]}